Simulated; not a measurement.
{"series": "Ordered monolayers: R–SO₃H → RSO₃* + H*; bare RuO₂(110); 3.40 molecules per nm²", "what_changes": "the tail", "about": "These values are gathered from the members' own records, and the series may have further members that aren't given here. A pair of members is compared in the methods that have both. The methods disagree on it if two put it in opposite orders, each by more than any stated margin, and it's otherwise too close to tell if one is within that margin. Signs are counted likewise. A percentage is null where the mean size is within the margin. Agreement between methods doesn't show that they're right.", "quantities": [{"quantity": "the energy of the equation, per molecule, in eV", "methods_and_checks": ["Plane-wave PAW DFT in VASP 6.6.1, at 0 K with no vibrations. rev-vdW-DF2 relaxed the structures, and r²SCAN+rVV10, optB88-vdW and BEEF-vdW are single points on those. These calculations missed our marks against measured monolayers, as their changes of work function are off by 69 to 87%, mostly too negative, and their energies are unchecked. A second, harder search of 55 random layers found a packing over 0.1 eV lower for 3 of them, by up to 0.3 eV (16%). It moved their changes of work function, which depend strongly on the packing, by about 0.14 eV (12%) on average, and by up to 1.6 eV."], "members": [{"member": "R = butyl", "note": "A run with spin in rev-vdW-DF2, on the relaxations' k-points, kept 2.0 μB a cell, which the values leave out.", "rev-vdW-DF2": -2.81, "r²SCAN+rVV10": -3.09, "optB88-vdW": -3.09, "BEEF-vdW": -2.32}, {"member": "R = phenyl", "note": "A run with spin in rev-vdW-DF2, on the relaxations' k-points, kept 2.1 μB a cell, which the values leave out.", "rev-vdW-DF2": -2.83, "r²SCAN+rVV10": -3.13, "optB88-vdW": -3.12, "BEEF-vdW": -2.34}, {"member": "R = octyl", "note": "A run with spin in rev-vdW-DF2, on the relaxations' k-points, kept 1.9 μB a cell, which the values leave out.", "rev-vdW-DF2": -3.09, "r²SCAN+rVV10": -3.39, "optB88-vdW": -3.52, "BEEF-vdW": -2.51}, {"member": "R = 1H,1H,2H,2H-perfluorodecyl", "note": "A run with spin in rev-vdW-DF2, on the relaxations' k-points, kept 2.1 μB a cell, which the values leave out.", "rev-vdW-DF2": -3.14, "r²SCAN+rVV10": -3.57, "optB88-vdW": -3.75, "BEEF-vdW": -2.83}, {"member": "R = dodecyl", "note": "A run with spin in rev-vdW-DF2, on the relaxations' k-points, kept 1.8 μB a cell, which the values leave out.", "rev-vdW-DF2": -3.43, "r²SCAN+rVV10": -3.73, "optB88-vdW": -4.0, "BEEF-vdW": -2.77}, {"member": "R = octadecyl", "note": "A run with spin in rev-vdW-DF2, on the relaxations' k-points, kept 0.8 μB a cell, which the values leave out.", "rev-vdW-DF2": -3.99, "r²SCAN+rVV10": -4.27, "optB88-vdW": -4.76, "BEEF-vdW": -3.2}], "agreement": {"margin": 0.1, "all methods": {"on_each_member's_sign": {"agree": 6, "disagree": 0}, "on_each_pair's_order": {"agree": 12, "disagree": 0, "too_close_to_tell": 3}}, "r²SCAN+rVV10 against rev-vdW-DF2": {"on_each_member's_sign": {"agree": 6, "disagree": 0}, "on_each_pair's_order": {"agree": 13, "disagree": 0, "too_close_to_tell": 2}, "mean_difference": -0.315, "mean_absolute_difference_as_percent_of_the_mean_size": 9.8, "mean_absolute_difference_in_changes_between_members_as_percent_of_their_mean_size": 10.5}, "optB88-vdW against rev-vdW-DF2": {"on_each_member's_sign": {"agree": 6, "disagree": 0}, "on_each_pair's_order": {"agree": 13, "disagree": 0, "too_close_to_tell": 2}, "mean_difference": -0.492, "mean_absolute_difference_as_percent_of_the_mean_size": 15.3, "mean_absolute_difference_in_changes_between_members_as_percent_of_their_mean_size": 45.8}, "BEEF-vdW against rev-vdW-DF2": {"on_each_member's_sign": {"agree": 6, "disagree": 0}, "on_each_pair's_order": {"agree": 12, "disagree": 0, "too_close_to_tell": 3}, "mean_difference": 0.553, "mean_absolute_difference_as_percent_of_the_mean_size": 17.2, "mean_absolute_difference_in_changes_between_members_as_percent_of_their_mean_size": 38.7}}}, {"quantity": "the change of work function, in eV", "methods_and_checks": ["Plane-wave PAW DFT in VASP 6.6.1, at 0 K with no vibrations. rev-vdW-DF2 relaxed the structures, and r²SCAN+rVV10, optB88-vdW and BEEF-vdW are single points on those. These calculations missed our marks against measured monolayers, as their changes of work function are off by 69 to 87%, mostly too negative, and their energies are unchecked. A second, harder search of 55 random layers found a packing over 0.1 eV lower for 3 of them, by up to 0.3 eV (16%). It moved their changes of work function, which depend strongly on the packing, by about 0.14 eV (12%) on average, and by up to 1.6 eV."], "members": [{"member": "R = butyl", "note": "A run with spin in rev-vdW-DF2, on the relaxations' k-points, kept 2.0 μB a cell, which the values leave out.", "rev-vdW-DF2": 0.02, "r²SCAN+rVV10": 0.17, "optB88-vdW": 0.04, "BEEF-vdW": 0.15}, {"member": "R = phenyl", "note": "A run with spin in rev-vdW-DF2, on the relaxations' k-points, kept 2.1 μB a cell, which the values leave out.", "rev-vdW-DF2": -0.87, "r²SCAN+rVV10": -0.73, "optB88-vdW": -0.85, "BEEF-vdW": -0.73}, {"member": "R = octyl", "note": "A run with spin in rev-vdW-DF2, on the relaxations' k-points, kept 1.9 μB a cell, which the values leave out.", "rev-vdW-DF2": -0.14, "r²SCAN+rVV10": 0.02, "optB88-vdW": -0.11, "BEEF-vdW": 0.0}, {"member": "R = 1H,1H,2H,2H-perfluorodecyl", "note": "A run with spin in rev-vdW-DF2, on the relaxations' k-points, kept 2.1 μB a cell, which the values leave out.", "rev-vdW-DF2": 1.22, "r²SCAN+rVV10": 1.39, "optB88-vdW": 1.26, "BEEF-vdW": 1.38}, {"member": "R = dodecyl", "note": "A run with spin in rev-vdW-DF2, on the relaxations' k-points, kept 1.8 μB a cell, which the values leave out.", "rev-vdW-DF2": -0.14, "r²SCAN+rVV10": 0.02, "optB88-vdW": -0.11, "BEEF-vdW": 0.0}, {"member": "R = octadecyl", "note": "A run with spin in rev-vdW-DF2, on the relaxations' k-points, kept 0.8 μB a cell, which the values leave out.", "rev-vdW-DF2": -0.21, "r²SCAN+rVV10": -0.06, "optB88-vdW": -0.18, "BEEF-vdW": -0.07}], "agreement": {"margin": 0.3, "all methods": {"on_each_member's_sign": {"agree": 2, "disagree": 0, "too_close_to_tell": 4}, "on_each_pair's_order": {"agree": 9, "disagree": 0, "too_close_to_tell": 6}}, "r²SCAN+rVV10 against rev-vdW-DF2": {"on_each_member's_sign": {"agree": 2, "disagree": 0, "too_close_to_tell": 4}, "on_each_pair's_order": {"agree": 9, "disagree": 0, "too_close_to_tell": 6}, "mean_difference": 0.155, "mean_absolute_difference_as_percent_of_the_mean_size": 35.8, "mean_absolute_difference_in_changes_between_members_as_percent_of_their_mean_size": 1.7}, "optB88-vdW against rev-vdW-DF2": {"on_each_member's_sign": {"agree": 2, "disagree": 0, "too_close_to_tell": 4}, "on_each_pair's_order": {"agree": 9, "disagree": 0, "too_close_to_tell": 6}, "mean_difference": 0.0283, "mean_absolute_difference_as_percent_of_the_mean_size": 6.5, "mean_absolute_difference_in_changes_between_members_as_percent_of_their_mean_size": 1.2}, "BEEF-vdW against rev-vdW-DF2": {"on_each_member's_sign": {"agree": 2, "disagree": 0, "too_close_to_tell": 4}, "on_each_pair's_order": {"agree": 9, "disagree": 0, "too_close_to_tell": 6}, "mean_difference": 0.142, "mean_absolute_difference_as_percent_of_the_mean_size": 32.7, "mean_absolute_difference_in_changes_between_members_as_percent_of_their_mean_size": 1.3}}}]}